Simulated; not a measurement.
{"reaction": "Nb(CH3)2Cl3 + Al(CH3)3 → Nb(CH3)3Cl2 + Al(CH3)2Cl", "what": "Exchange of ligands in the gas: Cl on Nb changes places with CH3 on the Al of Al(CH3)3.", "about": "One reaction of two uncharged molecules in the gas. The first is a precursor for atomic layer or chemical vapour deposition, a fragment of one or the product of its earlier exchanges, and the other a co-reactant, etchant, by-product or radical that it may meet. Such reactions run where doses overlap, and are only analogues of those on a surface. The reaction was listed by rule, so the same pair may react faster in another way, and its molecules may never have been made. Each is taken as a monomer, though some, such as BH3 and many of Al's, dimerise. Formulas show which atoms are joined, and no multiple bonds.", "method": {"program": "PySCF 2.15.1, in Gaussian basis sets with density fitting. Elements beyond Kr have scalar-relativistic core potentials, and lighter ones no relativity.", "search": "The learned potential OrbMol-v2 searched each molecule's shapes, conformers and spins. It sought the path from random guesses with the bonds half made, and by drawing the free molecules together, and followed each saddle down on both sides. Isomers of one complex are taken to interconvert freely.", "structures": "The lowest few forms of each molecule and the lowest path's saddles were relaxed in ωB97X-D3(BJ), in def2-TZVP with def2-SVP on C and H. So were that path's intermediates, and the reactants' complex and the deepest one where the potential binds them by over 34 kJ/mol, in one whole spin. That functional also gave the harmonic vibrations (by finite differences), the dipoles, the Mayer bond orders and the Hirshfeld charges, whose free atoms are spherical, spin-restricted Hartree–Fock ones.", "energies": "Single points on those structures in def2-TZVPD, with no counterpoise correction. ωB97M-V is the main method, and each molecule has the spin that is lowest in it. Open shells are unrestricted, and so is a singlet saddle, pair's complex or molecule with a partly filled d shell, where ωB97X-D3(BJ) finds that lower. Those states were tested for stability only in that functional, from which the others start. The d⁰ molecules of Cr, Ru and Os were tested too, unless a doubt says otherwise, but are taken as open shells only where all four functionals prefer that by 8 kJ/mol or more, since exact exchange favours it. Other singlet molecules are restricted and untested. r²SCAN has no exact exchange, and usually puts barriers too low. Spin–orbit coupling is left out, but for the levels of free O, OH and halogen atoms, which are from separate first-order PBE0 runs in our DFT code.", "CCSD(T)": "On restricted Hartree–Fock orbitals with a frozen core, in def2-TZVPP, plus MP2's change on going to def2-QZVPP. It isn't extrapolated to a complete basis. Transition metals' outer s and p shells, and the d shells of Ga to Br and In to I, are correlated in these valence bases with no counterpoise correction, which overbinds their saddles and complexes (by up to 26 kJ/mol, or 39%, in a few tests in MP2).", "thermal_terms": "Ideal gases at 1 bar, of rigid rotors with unscaled harmonic vibrations, each in one conformer. The entropy of modes under about 100 cm⁻¹ is damped by Grimme's formula. All the methods share these terms.", "rates": "Transition-state theory from the free reactants over each saddle, with Eckart's tunnelling. That is in series with their meeting, as hard spheres 5 Å across, and with the products' parting, by detailed balance with such a meeting (or for a single product, with its falling apart at kT/h). They're forward rates, in the limit of high pressure, with any complex in a steady state. An error of 10 kJ/mol changes one eightfold at 300 °C. The shared entropies' error can be tenfold too, and isn't in the spread."}, "known_errors": ["Against measurements on small molecules, ωB97M-V missed three of our five marks. Its reaction enthalpies are off by 7 kJ/mol on average (8%) in 27 cases with no transition metal, which passed, and by 20 (24%) in 14 with one, which missed. Its 16 rates of abstraction are off threefold on average, which passed. Its 12 other rates are off twentyfold, and their changes between like cases by 106%, which missed. The worst are its only two of transition metals: Ti(NMe2)4 with NH3 is ten million times too slow, for no known reason, and Fe(CO)4 with H2, which changes spin, 20,000 times too fast. Its 20 activation energies are off by 7 kJ/mol (42%), which missed. In that order CCSD(T), which lacks that Ti case, is off by 6%, 16%, elevenfold, eightfold and 21%. Four more cases have no calculated rate. Nearly all the rates are of silanes and germanes, and none is of Mo, W, Ru, Rh or Ir, nor of an exchange between centres, a silylation, an addition to an oxo or a transfer of O.", "In 47 random cases with a rate, most of them small, a separate search from other random starts gave one over ten times higher in 1 (2%), by 300,000 times, and over ten times lower in 2.", "DFT refines only the potential's lowest saddle for a stage, unless that fails. "], "molecules": {"Nb(CH3)2Cl3": {"spin": "singlet", "reacting_bonds": ["Nb–Cl 2.31 Å, order 1.15"], "charges_e": ["Nb +0.77"], "dipole_D": 1.33, "symmetry_number": 2}, "Al(CH3)3": {"spin": "singlet", "reacting_bonds": ["Al–C 1.96 Å, order 1.05"], "dipole_D": 0.01, "symmetry_number": 6}, "Nb(CH3)3Cl2": {"spin": "singlet", "reacting_bonds": ["Nb–C 2.13 Å, order 1.13"], "charges_e": ["Nb +0.79"], "dipole_D": 0.05, "symmetry_number": 6}, "Al(CH3)2Cl": {"spin": "singlet", "reacting_bonds": ["Al–Cl 2.11 Å, order 1.14"], "charges_e": ["Al +0.58"], "dipole_D": 2.18, "symmetry_number": 2}}, "reaction_enthalpy_at_298_K_kJ_mol": {"ωB97M-V": -25.5, "PW6B95-D3(BJ)": -20.6, "PBE0-D3(BJ)": -21.2, "r²SCAN-D4": -20.3, "CCSD(T)": -23.0, "range": "5.2 kJ/mol, 24% of their mean size", "signs": "agree"}, "of_which_zero_point_kJ_mol": -0.6, "reaction_entropy_at_298_K_J_mol_K": 4.8, "ωB97M-V_reaction_free_energy_at_1_bar_kJ_mol": {"100 °C": -27.0, "200 °C": -27.0, "300 °C": -27.0, "400 °C": -26.9}, "paths": [{"whole_spin": "singlet", "tries": 64, "path": "The lowest found. A lower one may exist.", "stages": [{"no_barrier": "On the potential the free reactants can fall together into the products' complex with no barrier. ωB97X-D3(BJ) single points at 23 places on that approach, from +33 to -54 kJ/mol over those molecules in their lowest spins, show none over 4 kJ/mol, though one between two of them wouldn't show, and that functional and basis tend to bind more than ωB97M-V does."}], "lowest_complexes_found": [{"what": "the products' complex", "enthalpy_over_the_free_reactants_at_298_K_kJ_mol": {"ωB97M-V": -86.3, "PW6B95-D3(BJ)": -82.0, "PBE0-D3(BJ)": -78.4, "r²SCAN-D4": -70.9, "range": "15.4 kJ/mol, 19% of their mean size", "signs": "agree"}, "entropy_at_298_K_J_mol_K": -192.0, "parting": ["Nb–Cl 2.63 Å, order 0.54", "Al–C 3.79 Å, order 0.00"], "forming": ["Nb–C 2.15 Å, order 1.14", "Al–Cl 2.26 Å, order 0.66"], "other_bonds_between_the_two": ["Cl–Al 2.30 Å, order 0.58"], "charge_on_the_first_reactants_atoms_e": 0.09}, {"what": "the reactants' complex", "enthalpy_over_the_free_reactants_at_298_K_kJ_mol": {"ωB97M-V": -32.8, "PW6B95-D3(BJ)": -33.8, "PBE0-D3(BJ)": -33.0, "r²SCAN-D4": -30.5, "range": "3.3 kJ/mol, 10% of their mean size", "signs": "agree"}, "entropy_at_298_K_J_mol_K": -161.3, "parting": ["Nb–Cl 2.38 Å, order 0.93", "Al–C 1.97 Å, order 1.04"], "forming": ["Nb–C 4.27 Å, order 0.00", "Al–Cl 2.60 Å, order 0.26"], "charge_on_the_first_reactants_atoms_e": 0.23}]}], "rates": {"no_saddle": "The methods enter only by the reaction's free energy, so their agreement says nothing of the rate's error.", "°C": [100, 200, 300, 400], "log10_rate_constant_cm3_per_molecule_and_s": {"hard spheres": [-9.5, -9.5, -9.4, -9.4]}, "ωB97M-V_log10_chance_per_collision": [0.0, 0.0, 0.0, 0.0], "ωB97M-V_limited_at_300_°C_by": "the reactants' meeting, so this is only a ceiling, and the need to line up can make the real rate far lower"}, "run_times": ["search over shapes, conformers and spins, with the learned potential OrbMol-v2, 4 runs (10 to 15 atoms): 26 to 43 s each on 4 vCPUs (AMD EPYC).", "ωB97X-D3(BJ) relaxations and vibrations, and single points in four functionals, in PySCF, 2 runs (12 to 15 atoms): 597 to 662 s each on 8 vCPUs (AMD EPYC).", "ωB97X-D3(BJ) relaxations and vibrations, and single points in four functionals, in PySCF, 2 runs (10 to 13 atoms): 141 to 320 s each on 4 vCPUs (AMD EPYC).", "search for a reaction's path, with the learned potential OrbMol-v2 (25 atoms): 971 s on 16 vCPUs (AMD EPYC).", "ωB97X-D3(BJ) single points along a path, in PySCF (25 atoms): 770 s on 16 vCPUs (Intel Xeon).", "ωB97X-D3(BJ) relaxation of a complex, its vibrations, and single points in four functionals, in PySCF, 2 runs (25 atoms): 3,154 to 3,391 s each on 16 vCPUs (Intel Xeon).", "CCSD(T) in a triple-zeta basis, and MP2 in that and a quadruple-zeta one, in PySCF, 2 runs (12 to 15 atoms): 1,264 to 2,659 s each on 16 vCPUs (AMD EPYC, Intel Xeon).", "CCSD(T) in a triple-zeta basis, and MP2 in that and a quadruple-zeta one, in PySCF, 2 runs (10 to 13 atoms): 167 to 398 s each on 8 vCPUs (AMD EPYC)."]}